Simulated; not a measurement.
{"subject": "Segregation of Bi to the Σ13 (431)[-111] symmetric tilt boundary of Cu (fcc)", "series": ["Guests at the Σ13 (431)[-111] symmetric tilt boundary of Cu (fcc), in which the guest changes", "Bi at the grain boundaries of Cu (fcc), in which the boundary changes", "Bi at the Σ13 (431)[-111] symmetric tilt boundary of fcc metals, in which the host changes"], "method": "Plane-wave PAW r²SCAN, at a cutoff of 450 eV, with no spin–orbit coupling, zero-point energy or entropy. The periodic cell has 204 sites and one guest for every 0.98 nm² of the boundary, 9.8 Å from its images. Its size is fixed, and its second boundary, whose atoms are held, is 12.2 Å away. The learned potential PET-MAD proposed forms at the boundary from 27 starts. r²SCAN relaxed 7 of those forms, mostly the likeliest to be lowest. The perfect crystal, in a cell of 108 sites, was searched likewise. The starts had the guest both on sites and in holes, and an atom that it replaces goes to the perfect crystal. A guest beside a vacancy wasn't tried, and a large one may lie lower there. Relaxations ran to 0.015 eV/Å, looser than the program's default, on 4 k-points with a Gaussian smearing of 0.25 eV. Each energy is a single point on 25 k-points, at a smearing of 0.15 eV, with a search for lower electronic states, extrapolated to no smearing. In those the program solves a few k-points and interpolates to the rest, which isn't its default, and the search's trials take a coarser mesh. The other cells' meshes are about as dense. The other methods are such single points on r²SCAN's lowest structures, scaled to their own volume of Cu: PBEsol (360 eV, lengths × 0.9964) and RPBE (360 eV, lengths × 1.0269). Neighbours are an element's atoms up to 1.25 times as far as its nearest. A segregation energy is a form's energy less that of the guest's lowest form in the perfect crystal, so a negative one means that the boundary binds it. Whether the guest would dissolve or precipitate isn't tested.", "known_errors": "In our tests on 14 cases in metals, twice the area moved the lowest segregation energy by 0.04 eV on average (6% of the mean size, and at most 0.20 eV), and the change in the work of separation by 0.05 eV on average (5% of the mean size, and at most 0.39 eV). Harder searches on other potentials found a form over 0.05 eV lower, in the bulk or at the boundary, in none of 40 random cases, and on the faces in 1 of 40.", "lab_check": "This sort missed its lab check, of segregation energies in metals. Differences between guests' enthalpies in one metal were off by 0.43 eV, or 139% of their measured size. The median of three of our higher-energy boundaries stood for a polycrystal. Ours is the lowest site's energy at 0 K, while a measurement is made hot, and averages over many sites.", "clean_boundary": {"method": "r²SCAN", "crystal": "fcc", "sigma": 13, "disorientation_deg": 27.8, "energy_J_m2": 0.94, "excess_volume_A": 0.28, "work_of_separation_J_m2": 2.81, "roomiest_hole_radius_A": 1.92, "roomiest_hole_radius_in_the_bulk_A": 1.79, "repeat_in_coincidence_cells": 1, "found_by": "A search of 692 trials on interatomic potentials, ranked by the learned PET-MAD, varied the grains' slide, the boundary's number of atoms and its repeat, at the crystal's composition. r²SCAN relaxed the lowest candidates, and this is the lowest of those that ended soundly, or the simplest that ties with it. Another form lies within 3% of its energy."}, "in_the_perfect_crystal": [{"form": "in place of Cu", "r²SCAN": {"site_without_the_guest": {"neighbours": "12 Cu at a mean 2.53 Å", "Voronoi_volume_A3": 11.4}, "guest_to_neighbours_A": {"Cu": [2.67, 2.67, 2.67, 2.67, 2.67, 2.67, 2.67, 2.67, 2.67, 2.67, 2.67, 2.67]}, "guest_Voronoi_volume_A3": 13.4, "largest_move_of_the_host_A": 0.14, "guest_Bader_charge_e": 0.14}}], "at_the_boundary": [{"form": "in place of Cu, on the plane (the roomiest site)", "such_places_per_nm2": 3.07, "r²SCAN": {"site_without_the_guest": {"neighbours": "13 Cu at a mean 2.74 Å", "Voronoi_volume_A3": 13.7}, "guest_to_neighbours_A": {"Cu": [2.68, 2.69, 2.72, 2.72, 2.75, 2.75, 2.76, 2.78, 2.79, 3.18, 3.18, 3.19, 3.2, 3.27, 3.27, 3.28]}, "guest_Voronoi_volume_A3": 15.9, "largest_move_of_the_host_A": 0.28, "guest_Bader_charge_e": 0.22, "segregation_energy_eV": -1.47}}, {"form": "in place of Cu, 1.6 Å from the plane", "such_places_per_nm2": 6.14, "r²SCAN": {"site_without_the_guest": {"neighbours": "11 Cu at a mean 2.56 Å", "Voronoi_volume_A3": 12.3}, "guest_off_that_site_A": 0.42, "guest_to_neighbours_A": {"Cu": [2.58, 2.65, 2.67, 2.77, 2.81, 2.81, 2.85, 2.86, 2.89, 2.9, 3.01, 3.05, 3.06, 3.22]}, "guest_Voronoi_volume_A3": 15.7, "largest_move_of_the_host_A": 0.75, "guest_Bader_charge_e": 0.2, "segregation_energy_eV": -1.19}}, {"form": "on a site of Cu, whose atom it has pushed into a hole, 1.6 Å from the plane", "such_places_per_nm2": 6.14, "r²SCAN": {"site_without_the_guest": {"neighbours": "11 Cu at a mean 2.56 Å", "Voronoi_volume_A3": 12.3}, "guest_off_that_site_A": 0.42, "guest_to_neighbours_A": {"Cu": [2.58, 2.66, 2.67, 2.78, 2.8, 2.82, 2.82, 2.87, 2.9, 2.94, 3.01, 3.03, 3.11, 3.21]}, "guest_Voronoi_volume_A3": 15.7, "largest_move_of_the_host_but_for_the_pushed_atom_A": 1.12, "guest_Bader_charge_e": 0.19, "segregation_energy_eV": -1.13}}, {"form": "in place of Cu, on the plane", "such_places_per_nm2": 3.07, "r²SCAN": {"site_without_the_guest": {"neighbours": "13 Cu at a mean 2.66 Å", "Voronoi_volume_A3": 12.8}, "guest_to_neighbours_A": {"Cu": [2.55, 2.65, 2.73, 2.74, 2.78, 2.78, 2.81, 2.81, 2.81, 2.9, 2.9, 2.91, 2.91]}, "guest_Voronoi_volume_A3": 15.1, "largest_move_of_the_host_A": 0.24, "guest_Bader_charge_e": 0.19, "segregation_energy_eV": -1.11}}, {"form": "on a site of Cu, whose atom it has pushed into a hole, on the plane", "such_places_per_nm2": 3.07, "r²SCAN": {"site_without_the_guest": {"neighbours": "13 Cu at a mean 2.66 Å", "Voronoi_volume_A3": 12.8}, "guest_to_neighbours_A": {"Cu": [2.56, 2.67, 2.75, 2.76, 2.78, 2.78, 2.8, 2.81, 2.81, 2.9, 2.91, 2.94, 2.94]}, "guest_Voronoi_volume_A3": 15.3, "largest_move_of_the_host_but_for_the_pushed_atom_A": 1.15, "guest_Bader_charge_e": 0.19, "segregation_energy_eV": -1.09}}, {"form": "in place of Cu, 1.3 Å from the plane", "such_places_per_nm2": 6.14, "r²SCAN": {"site_without_the_guest": {"neighbours": "12 Cu at a mean 2.56 Å", "Voronoi_volume_A3": 11.8}, "guest_off_that_site_A": 0.42, "guest_to_neighbours_A": {"Cu": [2.6, 2.66, 2.68, 2.7, 2.74, 2.74, 2.74, 2.77, 2.85, 2.87, 2.92, 3.14]}, "guest_Voronoi_volume_A3": 15.4, "largest_move_of_the_host_A": 0.84, "guest_Bader_charge_e": 0.17, "segregation_energy_eV": -0.96}}, {"form": "in place of Cu, 3.5 Å from the plane (the tightest site)", "such_places_per_nm2": 6.14, "r²SCAN": {"site_without_the_guest": {"neighbours": "12 Cu at a mean 2.52 Å", "Voronoi_volume_A3": 11.3}, "guest_to_neighbours_A": {"Cu": [2.55, 2.61, 2.63, 2.68, 2.69, 2.72, 2.72, 2.72, 2.72, 2.74, 2.79, 2.79]}, "guest_Voronoi_volume_A3": 13.8, "largest_move_of_the_host_A": 0.5, "guest_Bader_charge_e": 0.13, "segregation_energy_eV": -0.09}}], "lowest_form": {"segregation_energy_eV": {"r²SCAN": -1.47, "PBEsol": -1.5, "RPBE": -1.27}, "agreement": "The methods agree on the sign. In r²SCAN, PBEsol and RPBE the boundary binds the guest. They span 0.23 eV, or 15% of the largest."}, "cohesion": {"method": "The cell is parted at the weakest cut that was found for the clean boundary (others may be as weak) by 13 Å of vacuum, with a dipole correction, and relaxed. The change in the work of separation is the guest's energy on the faces less that in its lowest form at the boundary (Rice and Wang's measure), so a positive one strengthens it and a negative one embrittles it. This is ideal brittle parting, with no plasticity, and it matters only as far as the guest gathers there. r²SCAN relaxed 4 of the potential's forms on the faces.", "lab_check": "This sort passed its lab check, of the sign of a guest's effect on cohesion in metals. Most of those measurements are loose, and the size of the change is unchecked.", "with_the_guest_in_its_lowest_form_on_or_just_under_either_face": {"form": "in place of Cu, 0.6 Å beyond the outermost plane of a face", "r²SCAN": {"site_without_the_guest": {"neighbours": "6 Cu at a mean 2.46 Å"}, "guest_off_that_site_A": 0.55, "guest_to_neighbours_A": {"Cu": [2.71, 2.72, 2.73, 2.77, 2.8, 2.9]}, "largest_move_of_the_host_A": 0.06, "guest_Bader_charge_e": 0.07, "change_in_work_function_eV": -0.06, "segregation_energy_eV": -3.28}, "change_in_work_of_separation_eV_per_guest": {"r²SCAN": -1.8, "PBEsol": -1.6, "RPBE": -1.37}, "at_this_coverage": {"r²SCAN": {"J_m2": -0.29, "percent_of_the_clean_work": -10.5}}, "agreement": "The methods agree on the sign. In r²SCAN, PBEsol and RPBE it lowers the work of separation of the boundary. They span 0.43 eV, or 24% of the largest."}, "with_the_guest_left_where_that_cut_finds_it": {"form": "in place of Cu, 0.3 Å beyond the outermost plane of a face", "r²SCAN": {"site_without_the_guest": {"neighbours": "9 Cu at a mean 2.51 Å"}, "guest_off_that_site_A": 1.31, "guest_to_neighbours_A": {"Cu": [2.76, 2.81, 2.82, 2.85, 2.85, 2.86, 3.03]}, "largest_move_of_the_host_A": 0.09, "guest_Bader_charge_e": 0.1, "change_in_work_function_eV": -0.07, "segregation_energy_eV": -2.63}, "change_in_work_of_separation_eV_per_guest": {"r²SCAN": -1.16, "PBEsol": -0.99, "RPBE": -0.82}, "at_this_coverage": {"r²SCAN": {"J_m2": -0.19, "percent_of_the_clean_work": -6.8}}, "agreement": "The methods agree on the sign. In r²SCAN, PBEsol and RPBE it lowers the work of this parting, which isn't the easiest. They span 0.34 eV, or 29% of the largest."}}, "structure": {"about": "The lowest form at the boundary, relaxed in r²SCAN, in Å, from the guest outwards. The boundary is normal to z.", "cell": [[8.258, 5.263, 0.0], [-2.064, 10.526, 0.0], [0.0, 0.0, 24.396]], "atoms": "Bi 0.00 0.00 0.00; Cu -2.47 -1.04 0.01; Cu -0.27 -2.68 0.01; Cu -0.26 2.29 -1.45; Cu -0.26 2.28 1.46; Cu -2.33 1.45 0.00; Cu 1.96 0.88 -1.73; Cu 1.96 0.87 1.74; Cu 1.90 -1.64 -1.19; Cu 1.90 -1.65 1.21; Cu -0.19 0.43 -3.14; Cu -0.19 0.42 3.15; Cu -0.24 -2.03 -2.45; Cu -0.25 -2.04 2.45; Cu -2.29 -0.58 -2.25; Cu 1.79 2.73 0.01; Cu -2.30 -0.58 2.27; Cu -2.30 1.82 -2.77; Cu -2.31 1.82 2.78; Cu -2.32 -3.09 -1.34; Cu -2.33 -3.10 1.35; Cu 1.85 -0.97 -3.53; Cu 1.84 -0.98 3.55; Cu 4.00 -1.07 0.01; Cu 3.92 1.35 0.00; Cu -0.22 4.21 0.01; Cu 1.88 -3.91 -0.01; Cu 1.79 3.27 2.47; Cu 1.80 3.28 -2.46; Cu -2.34 3.70 -1.17; Cu -2.34 3.70 1.18; Cu 3.95 -0.53 -2.21; Cu 3.94 -0.53 2.24; Cu -4.29 0.80 -1.57; Cu -4.30 0.80 1.57; Cu -0.16 -4.44 -1.65; Cu -0.17 -4.45 1.65; Cu 1.86 -3.44 -2.79; Cu -0.23 2.84 -3.87; Cu 1.85 -3.45 2.80; Cu -0.24 2.84 3.88; Cu 1.86 1.45 -4.20; Cu 1.85 1.44 4.21; Cu -2.28 -2.44 -3.84; Cu -0.21 -1.40 -4.89; Cu -2.28 -2.45 3.85; Cu -0.22 -1.41 4.90; Cu -2.26 0.03 -4.59; Cu -2.26 0.03 4.60; Cu -4.37 2.76 0.00; Cu 3.90 -3.12 -1.32; Cu 3.94 1.84 -2.81; Cu 3.93 1.84 2.82; Cu 3.90 -3.14 1.32; Cu -0.20 4.74 -2.22; Cu -0.21 4.73 2.25; Cu 3.80 3.63 1.20; Cu 3.80 3.64 -1.18; Cu -2.00 -5.23 -0.02; Cu 2.07 5.23 -0.02; Cu -0.20 -3.84 -4.18; Cu -0.20 -3.85 4.19; Cu -4.35 -0.98 -3.54; Cu -4.36 -0.98 3.55; Cu -0.20 1.04 -5.61; Cu -0.20 1.03 5.62; Cu 3.91 -2.43 -3.81; Cu 3.90 -2.43 3.82; Cu -2.28 4.27 -3.53; Cu -2.29 4.27 3.54; Cu 3.94 0.03 -4.58; Cu 3.93 0.03 4.59; Cu -2.22 -4.85 -3.08; Cu -4.34 1.43 -4.15; Cu -2.23 -4.86 3.09; Cu -4.34 1.43 4.16; Cu -2.29 2.44 -5.23; Cu 1.85 -2.81 -5.23; Cu -2.30 2.44 5.24; Cu 1.85 -2.82 5.24; Cu 1.86 -0.37 -5.95; Cu 1.86 -0.38 5.97; Cu 1.85 3.88 -4.90; Cu 1.85 3.87 4.91; Cu 1.90 5.68 3.09; Cu 1.90 5.68 -3.08; Cu -2.27 -1.81 -6.28; Cu -2.28 -1.82 6.30; Cu 3.92 2.45 -5.24; Cu 3.91 2.45 5.25; Cu -0.19 5.30 -4.58; Cu -0.19 5.29 4.60; Cu -0.21 3.46 -6.29; Cu -0.22 3.45 6.30; Cu 1.85 2.05 -6.66; Cu 1.84 2.05 6.67; Cu -2.26 -4.23 -5.59; Cu -4.33 -0.37 -5.95; Cu -2.27 -4.24 5.60; Cu -4.33 -0.37 5.96; Cu -0.22 -3.22 -6.64; Cu -2.26 0.63 -7.01; Cu -0.20 -0.79 -7.35; Cu -2.27 0.63 7.01; Cu -0.22 -3.23 6.66; Cu -0.20 -0.79 7.36; Cu 3.92 -1.81 -6.27; Cu 3.91 -1.81 6.28; Cu -2.33 -7.27 -2.41; Cu -2.33 -7.28 2.42; Cu 3.93 0.64 -7.00; Cu 3.93 0.63 7.01; Cu 1.84 -2.22 -7.64; Cu 1.84 -2.22 7.65; Cu -4.35 2.05 -6.64; Cu -0.20 -5.65 -5.95; Cu -4.35 2.04 6.65; Cu -0.21 -5.65 5.96; Cu -0.21 1.64 -8.08; Cu -0.21 1.64 8.09; Cu -2.29 3.04 -7.64; Cu -2.29 3.04 7.66; Cu -2.28 -6.67 -4.87; Cu -2.29 -6.67 4.88; Cu 1.87 -4.63 -7.00; Cu 1.86 -4.63 7.01; Cu 1.87 0.25 -8.40; Cu 1.87 0.24 8.42; Cu 1.87 6.31 -5.58; Cu 1.86 6.30 5.59; Cu 1.87 4.49 -7.35; Cu 1.87 4.48 7.36; Cu -2.26 -1.21 -8.69; Cu -2.26 -1.21 8.70; Cu 3.91 3.05 -7.65; Cu 3.91 3.05 7.66; Cu -2.27 -3.63 -8.07; Cu -2.28 -3.63 8.08; Cu -4.32 0.25 -8.40; Cu -4.32 0.25 8.42; Cu -0.25 -2.60 -9.13; Cu -0.25 -2.60 9.14; Cu -0.20 4.06 -8.69; Cu -0.20 4.06 8.70; Cu 3.93 -1.20 -8.68; Cu 3.93 -1.21 8.70; Cu 1.82 2.67 -9.14; Cu 1.82 2.67 9.15; Cu -2.26 -6.05 -7.34; Cu -0.19 -5.02 -8.40; Cu -2.26 -6.05 7.35; Cu -0.19 -5.02 8.41; Cu -2.27 1.25 -9.45; Cu -2.27 1.25 9.46; Cu -0.16 -0.19 -9.81; Cu -0.16 -0.20 9.82; Cu 1.85 -1.65 -9.98; Cu 1.85 -1.66 10.00; Cu 3.93 1.25 -9.45; Cu 3.93 1.25 9.46; Cu 1.86 -4.01 -9.45; Cu 1.86 -4.02 9.46; Cu -4.37 2.67 -9.13; Cu -4.38 2.67 9.14; Cu 1.86 6.91 -8.07; Cu 1.85 6.90 8.08; Cu -0.26 2.26 -10.60; Cu -0.26 2.26 10.61; Cu -2.28 3.61 -9.99; Cu -2.28 3.61 10.00; Cu 1.87 0.94 -10.87; Cu 1.87 0.94 10.88; Cu 1.90 5.08 -9.81; Cu 1.90 5.07 9.82; Cu -2.33 -3.00 -10.60; Cu -2.33 -3.00 10.61; Cu -2.27 -0.59 -11.02; Cu -2.27 -0.59 11.04; Cu 3.92 3.61 -9.99; Cu 3.92 3.61 10.00; Cu -2.23 -5.45 -9.81; Cu -2.23 -5.46 9.82; Cu 3.87 -3.00 -10.60; Cu 3.87 -3.00 10.61; Cu -0.19 -4.32 -10.87; Cu -0.19 -4.32 10.88; Cu 3.93 -0.59 -11.02; Cu 3.93 -0.59 11.04; Cu -4.32 0.94 -10.87; Cu -4.32 0.94 10.88; Cu -0.20 4.68 -11.02; Cu -0.20 4.68 11.04; Cu -0.23 0.37 -12.19; Cu 1.77 -1.08 -12.19; Cu -0.48 -2.15 -12.19; Cu -2.31 1.75 -12.19; Cu 1.58 3.11 -12.19; Cu 1.82 -3.51 -12.19; Cu 3.88 1.75 -12.19; Cu -4.43 -1.09 -12.19; Cu -2.36 4.18 -12.19; Cu -2.29 -4.89 -12.19; Cu 1.84 5.63 -12.19; Cu -2.55 -7.42 -12.19"}, "run_times": ["relaxations with the learned potential PET-MAD, which propose the guest's sites, 3 runs (108 to 204 atoms): 131 to 423 s each on 16 vCPUs (AMD EPYC).", "r²SCAN relaxation, 4 runs (108 to 109 atoms): 86 to 332 s each on 8 vCPUs (AMD EPYC).", "r²SCAN single point, with a search for lower electronic states, in the DFT code, 2 runs (108 atoms): 354 to 361 s each on 16 vCPUs (AMD EPYC).", "PBEsol stresses of the perfect crystal, for its lattice, in the DFT code (1 atoms): 4 s on 16 vCPUs (AMD EPYC).", "PBEsol single point, with a search for lower electronic states, in the DFT code, 2 runs (108 atoms): 314 to 319 s each on 8 vCPUs (AMD EPYC).", "RPBE stresses of the perfect crystal, for its lattice, in the DFT code (1 atoms): 5 s on 16 vCPUs (AMD EPYC).", "RPBE single point, with a search for lower electronic states, in the DFT code, 2 runs (108 atoms): 337 to 466 s each on 8 vCPUs (AMD EPYC).", "r²SCAN relaxation, 13 runs (204 to 205 atoms): 138 to 271 s each on 16 vCPUs (AMD EPYC).", "r²SCAN relaxation, 2 runs (204 atoms): 15 to 16 s each on one H200.", "r²SCAN single point, with a search for lower electronic states, in the DFT code, 8 runs (204 to 205 atoms): 590 to 1,114 s each on 32 vCPUs (AMD EPYC, Intel Xeon).", "PBEsol single point, with a search for lower electronic states, in the DFT code (204 atoms): 1,949 s on 16 vCPUs (Intel Xeon).", "PBEsol single point, with a search for lower electronic states, in the DFT code, 2 runs (204 atoms): 27 to 35 s each on one H200.", "RPBE single point, with a search for lower electronic states, in the DFT code (204 atoms): 542 s on 16 vCPUs (AMD EPYC).", "RPBE single point, with a search for lower electronic states, in the DFT code, 2 runs (204 atoms): 30 to 37 s each on one H200.", "r²SCAN relaxation, 5 runs (204 to 205 atoms): 14 to 28 s each on one H100.", "r²SCAN single point, with a search for lower electronic states, in the DFT code (204 atoms): 66 s on one H200.", "r²SCAN single point, with a search for lower electronic states, in the DFT code, 3 runs (204 to 205 atoms): 69 to 76 s each on one H100.", "PBEsol single point, with a search for lower electronic states, in the DFT code, 2 runs (204 atoms): 36 to 37 s each on one H100.", "RPBE single point, with a search for lower electronic states, in the DFT code, 2 runs (204 atoms): 39 to 42 s each on one H100."]}